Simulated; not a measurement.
{"property": "ideal tensile strength", "host": "Ru", "host_structure": "hcp", "load": "tension along [0 0 0 1]", "guest": "V on 1 of 16 Ru sites", "cell": "Ru15V", "series": ["The ideal strength of hcp Ru in tension along [0 0 0 1], with a guest on 1 of 16 Ru sites", "The ideal strength of hcp Ru in tension along [0 0 0 1], by its share of V on Ru sites"], "definition": "The crystal is stretched along [0 0 0 1], which is z, with its atoms and the other five stresses relaxed. The x axis is along [2 -1 -1 0]. The guests form an ordered, neutral superlattice, whether or not so much would dissolve. Its planes of guests can set the peak, so a random solution's strength may be quite different. The ideal strength is the first peak of the true stress against the engineering strain, along a path that keeps the cell's periodicity and the symmetry that the load leaves. It is an upper bound for a crystal with no defects, and real ones usually fail far below it.", "method": "r²SCAN, PBEsol and RPBE each relaxed the crystal and followed its own path, in VASP 6.6.1 (a patched build), in a cell of 16 atoms with 486 k-points and Methfessel–Paxton smearing of 0.2 eV. All values are from plane waves to 600 eV and the PAW datasets Ru_sv_GW and V_sv_GW. Stresses were corrected for the basis's Pulay stress. An optimiser of ours relaxed whatever the load's symmetry leaves free, until what was left should change the stress by about 1% or 0.02 GPa, though a point, even the peak, can be some 6% high where the crystal is about to give way. The highest point was then nudged, within that symmetry, and relaxed again more tightly. A fall of under 2% or 0.12 GPa isn't counted as a peak. The peak is the highest calculated point, so its strain can be off by half a step, and its stress can be about 2% low. The runs had no spin, and at the highest stress a start from parallel moments found no lower state. With no load, the cell was also relaxed from a shake, which found nothing over 0.015 eV lower. The pure host that it's compared with was followed in the same supercell, with only the symmetry of the guest's site, so that it too can give way by a soft phonon that those allow. The pure host's path, on its own usual k-mesh, was tested near its highest stress, and further back if it was unstable there. The test took the phonons by finite displacements (Phonopy), at the 18 wavevectors of a supercell of 36 atoms with 216 k-points, and long waves in every direction from the elastic constants under that stress. It misses instabilities at other wavevectors, and any that has healed by that strain. Wavevectors are in the conventional cell's reciprocal vectors. There is no spin–orbit coupling, zero-point motion or temperature.", "known_errors": "Values of this sort haven't been checked against measurements. In a sample of cases, a finer k-mesh with less smearing moved most peaks by under 1%, but several metals' by up to 7%. Where a curve pauses, the mesh can also decide whether that pause counts as the first peak, and so change the value severalfold. Single points in a second code, our DFT code, on the same structures gave most peak stresses within 2%, and all over 1 GPa within 6%. A metal's first slope is less certain than its peak. In tests of a metal with a guest, the finer mesh moved changes from the pure host of under 20% by up to 2 percentage points, so a smaller change means little.", "peak_stress_GPa": {"r2SCAN": 42.0, "PBEsol": 44.3, "RPBE": 37.4}, "strain_at_the_peak_percent": {"r2SCAN": 10.5, "PBEsol": 11.2, "RPBE": 11.2}, "how_the_path_ends": {"r2SCAN, PBEsol and RPBE": "The stress passes through a smooth peak."}, "earlier_instability": "Whether a distortion that the path forbids sets in earlier wasn't tested. In r²SCAN, in the pure host, the path becomes unstable at about 7.2% strain and 34.7 GPa, which is 65% of its highest stress of 53.2 in its own cell, by a soft phonon at q = (0, 0.333, 0). So the guest's cell may not reach its peak either.", "pure_host_peak_stress_on_the_same_k_points_GPa": {"r2SCAN": 45.5, "PBEsol": 47.7, "RPBE": 39.8}, "agreement_on_the_change": "The methods agree on the sign. They span 1.7 percentage points, or 25% of their mean size.", "unstrained_crystal": {"space_group": "P-6m2 (187)", "conventional_cell_to_which_the_indices_refer_as_a_mean_over_the_supercell": {"r2SCAN": {"a_ang": 2.701, "c_ang": 4.264, "gamma": 120.0}, "PBEsol": {"a_ang": 2.688, "c_ang": 4.25, "gamma": 120.0}, "RPBE": {"a_ang": 2.732, "c_ang": 4.315, "gamma": 120.0}}, "volume_that_the_guest_adds_good_to_about_1_r2SCAN_ang3": -0.4, "structure_r2SCAN": {"cell_ang": [[5.401, 0.0, 0.0], [-2.701, 4.677, 0.0], [0.0, 0.0, 8.527]], "atoms_ang": ["Ru 1.347 0.782 3.197", "Ru 0.000 1.559 5.330", "Ru 1.347 0.782 7.462", "Ru -1.366 3.889 1.066", "Ru 0.000 3.114 3.197", "Ru -1.366 3.889 5.330", "Ru 0.000 3.114 7.462", "Ru 2.701 1.577 1.066", "Ru 4.055 0.782 3.197", "Ru 2.701 1.578 5.330", "Ru 4.055 0.782 7.462", "Ru 1.366 3.889 1.066", "Ru 2.701 3.118 3.188", "Ru 1.366 3.889 5.330", "Ru 2.701 3.118 7.471", "V 0.000 1.559 1.066"]}}, "path_r2SCAN": {"columns": ["strain_percent", "stress_GPa", "energy_meV_per_atom", "volume_change_percent", "strain_along_x_percent", "strain_along_y_percent", "the_Ru–Ru_bond_that_stretches_most_ang"], "rows": ["0.0 | 0.0 | 0.0 | 0.0 | 0.0 | 0.0 | 2.638", "1.0 | 5.6 | 2.3 | 0.5 | -0.2 | -0.2 | 2.654", "2.5 | 13.4 | 14.1 | 1.4 | -0.5 | -0.5 | 2.68", "5.0 | 25.0 | 53.9 | 3.0 | -1.0 | -1.0 | 2.723", "7.5 | 34.5 | 114.9 | 4.6 | -1.4 | -1.4 | 2.77", "8.8 | 38.4 | 152.0 | 5.4 | -1.6 | -1.6 | 2.796", "10.0 | 41.3 | 192.6 | 6.2 | -1.7 | -1.7 | 2.849", "10.5 | 42.0 | 210.2 | 6.5 | -1.8 | -1.8 | 2.876", "11.1 | 41.9 | 229.5 | 6.9 | -1.9 | -1.9 | 2.911", "12.5 | 41.2 | 277.4 | 7.6 | -2.2 | -2.2 | 2.996", "15.0 | 38.1 | 356.9 | 8.7 | -2.8 | -2.8 | 3.122"]}, "path_PBEsol_strain_percent_and_stress_GPa": "0.0 0.0; 1.0 5.76; 2.5 13.8; 5.0 25.6; 7.5 35.5; 10.0 43.3; 10.6 44.1; 11.2 44.3; 12.5 43.6; 13.8 43.1; 15.0 41.9", "path_RPBE_strain_percent_and_stress_GPa": "0.0 0.0; 1.0 4.98; 2.5 11.9; 5.0 22.1; 7.5 30.5; 8.8 33.9; 10.0 36.7; 11.2 37.4; 12.5 36.6; 15.0 34.9", "at_the_highest_stress_r2SCAN": {"space_group": "P-6m2 (187)", "stresses_xx_yy_zz_yz_xz_xy_GPa_tension_positive": [-0.03, -0.03, 42.0, 0.0, 0.0, 0.0], "bonds_in_the_cell_with_their_lengths_unstrained_and_here_ang": ["6 Ru–Ru: 2.64 to 2.88", "6 Ru–V: 2.64 to 2.86", "12 Ru–Ru: 2.65 to 2.86", "6 Ru–Ru: 2.64 to 2.76", "6 Ru–Ru: 2.62 to 2.73", "12 Ru–Ru: 2.65 to 2.76", "6 Ru–Ru: 2.69 to 2.66", "5 more sets", "3 Ru–Ru: 2.73 to 2.67", "3 Ru–Ru: 2.73 to 2.66", "6 Ru–Ru: 2.71 to 2.64"], "structure": {"cell_ang": [[5.302, 0.0, 0.0], [-2.651, 4.592, 0.0], [0.0, 0.0, 9.424]], "atoms_ang": ["Ru 1.329 0.763 3.594", "Ru 0.000 1.531 5.890", "Ru 1.329 0.763 8.186", "Ru -1.331 3.824 1.178", "Ru 0.000 3.066 3.594", "Ru -1.336 3.820 5.890", "Ru 0.000 3.066 8.186", "Ru 2.651 1.536 1.178", "Ru 3.973 0.763 3.594", "Ru 2.651 1.543 5.890", "Ru 3.973 0.763 8.186", "Ru 1.331 3.824 1.178", "Ru 2.651 3.061 3.448", "Ru 1.336 3.820 5.890", "Ru 2.651 3.061 8.333", "V 0.000 1.531 1.178"]}}, "run_times": ["r²SCAN relaxation of the crystal, in VASP, 2 runs (2 atoms): 38 to 491 s each on 16 vCPUs (AMD EPYC).", "r²SCAN relaxations of the crystal with its guest, in VASP (16 atoms): 5,171 s on 32 vCPUs (AMD EPYC).", "r²SCAN relaxations along the path, in VASP, 12 runs (16 atoms): 933 to 2,753 s each on 32 vCPUs (AMD EPYC, Intel Xeon).", "r²SCAN relaxations along the path, in VASP (2 atoms): 994 s on 16 vCPUs (AMD EPYC).", "r²SCAN phonons and stiffness of the unstrained crystal, in VASP (36 atoms): 9,406 s on 32 vCPUs (AMD EPYC).", "r²SCAN phonons and stiffness of the strained crystal, in VASP, 4 runs (36 atoms): 5,567 to 13,178 s each on 32 vCPUs (AMD EPYC, Intel Xeon).", "r²SCAN relaxation of the crystal, in VASP (16 atoms): 401 s on 32 vCPUs (Intel Xeon).", "r²SCAN single point at the peak, and a trial of moments, in VASP (16 atoms): 1,893 s on 32 vCPUs (AMD EPYC).", "PBEsol relaxation of the crystal, in VASP, 2 runs (16 atoms): 425 to 629 s each on 32 vCPUs (AMD EPYC, Intel Xeon).", "PBEsol relaxations along the path, in VASP, 10 runs (16 atoms): 424 to 2,714 s each on 32 vCPUs (AMD EPYC).", "RPBE relaxation of the crystal, in VASP, 2 runs (16 atoms): 313 to 758 s each on 32 vCPUs (AMD EPYC).", "RPBE relaxations along the path, in VASP, 9 runs (16 atoms): 1,304 to 1,871 s each on 32 vCPUs (AMD EPYC, Intel Xeon)."]}